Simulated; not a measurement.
{"material": "amorphous Si₉₁Ti₉ oxynitride with 18% N", "family": "silicate, aluminate and oxynitride glasses", "design": {"Al": 0, "Mg": 0, "Sr": 0, "La": 0, "Y": 0, "Sc": 0, "Ta": 0, "Ti": 9, "nitrogen": 18}, "nominal_atomic_percent": {"Si": 32.1, "Ti": 3.17, "O": 53.07, "N": 11.65}, "method": "One small cell of this glass, which a learned potential quenched from the melt. r²SCAN in the DFT code relaxed the atoms without spin, in a cell whose volume the potential had set, and HSE06 was run on the result. A gap lies between a cell's highest filled and lowest empty levels at Γ, so tail and defect states count. The formation energy is from the elements' crystals and O₂ and N₂ molecules, with no correction. The quench is many orders of magnitude faster than any real melt's, and the glass has no hydrogen or pores, so a deposited film may be denser or lighter. This composition may crystallise, unmix or lose nitrogen when it is really melted.", "check_against_measurements": "None of these values has been checked against measurements.", "atoms_in_the_cell": {"N": 8, "O": 42, "Si": 25, "Ti": 2}, "shows_crystalline_order": false, "formation_energy_ev_per_atom": -2.557, "r2scan_gap_ev": 3.078, "hse06_gap_ev": 4.233, "relaxation": {"converged": true, "steps": 6, "energy_change_ev": -0.13, "largest_force_left_ev_per_angstrom": 0.059}, "structure_from_the_learned_potential": {"cubic_cell_side_angstrom": 10.279, "positions_angstrom": {"N": [[0.212, 3.506, 0.765], [2.032, 8.21, 9.855], [9.892, 3.099, 8.43], [6.356, 7.375, 6.003], [8.798, 5.339, 9.913], [6.122, 1.011, 10.176], [9.427, 8.273, 10.012], [3.824, 5.764, 6.028]], "O": [[6.887, 9.532, 8.028], [7.491, 7.162, 8.523], [0.111, 9.693, 4.722], [9.167, 3.244, 5.873], [2.977, 4.681, 0.204], [3.617, 7.367, 1.665], [5.047, 0.808, 7.607], [2.504, 3.492, 4.888], [4.312, 7.7, 4.183], [1.928, 8.354, 3.464], [8.244, 4.833, 2.162], [0.732, 8.795, 7.248], [8.216, 0.098, 1.217], [8.043, 2.767, 0.63], [1.957, 2.386, 9.813], [10.166, 0.708, 9.984], [9.706, 0.819, 6.801], [4.201, 1.85, 3.596], [5.275, 9.95, 2.324], [4.538, 9.143, 10.193], [4.394, 6.772, 9.512], [0.149, 9.5, 2.002], [5.645, 0.253, 4.991], [6.412, 4.809, 5.814], [5.779, 4.983, 1.092], [4.168, 8.778, 6.504], [9.077, 5.374, 7.236], [1.872, 0.72, 3.22], [3.234, 0.93, 5.784], [7.331, 7.068, 1.047], [0.851, 5.233, 5.55], [0.818, 5.852, 8.677], [2.441, 3.107, 2.171], [8.617, 5.777, 4.83], [5.108, 4.45, 8.204], [6.467, 6.183, 3.474], [4.723, 3.066, 6.02], [2.561, 5.838, 3.617], [3.611, 1.051, 1.125], [8.611, 8.643, 6.373], [6.704, 1.671, 2.66], [7.542, 1.84, 7.821]], "Si": [[9.591, 9.726, 0.629], [5.598, 0.781, 3.454], [6.907, 5.78, 1.972], [0.323, 2.262, 9.749], [6.447, 0.766, 8.44], [4.901, 0.135, 0.753], [8.91, 4.143, 0.86], [7.025, 6.079, 5.011], [3.547, 7.874, 0.102], [5.01, 4.571, 6.588], [0.974, 9.627, 3.363], [9.023, 2.241, 7.186], [8.252, 7.013, 9.969], [4.621, 7.387, 5.742], [2.927, 1.622, 2.443], [3.113, 7.314, 3.176], [9.553, 4.854, 5.782], [9.794, 4.88, 8.593], [1.929, 3.58, 0.698], [9.957, 9.565, 6.294], [2.421, 5.137, 5.077], [7.308, 1.428, 1.104], [7.317, 8.168, 7.251], [4.548, 0.058, 6.27], [3.586, 2.368, 5.171]], "Ti": [[4.656, 5.08, 9.893], [0.719, 7.76, 8.839]]}}, "structure_relaxed_by_dft": {"cubic_cell_side_angstrom": 10.279, "positions_angstrom": {"N": [[0.205, 3.517, 0.763], [2.046, 8.29, 9.864], [9.896, 3.092, 8.439], [6.361, 7.362, 5.992], [8.784, 5.345, 9.919], [6.121, 0.999, 10.169], [9.434, 8.276, 9.984], [3.842, 5.768, 6.009]], "O": [[6.867, 9.546, 7.984], [7.463, 7.167, 8.525], [0.1, 9.693, 4.733], [9.163, 3.244, 5.884], [2.969, 4.693, 0.211], [3.614, 7.337, 1.661], [5.034, 0.855, 7.601], [2.497, 3.498, 4.883], [4.293, 7.717, 4.185], [1.924, 8.369, 3.447], [8.216, 4.826, 2.167], [0.79, 8.797, 7.238], [8.206, 0.096, 1.217], [8.048, 2.766, 0.608], [1.945, 2.386, 9.802], [10.162, 0.713, 10.008], [9.694, 0.8, 6.821], [4.182, 1.838, 3.587], [5.285, 9.951, 2.324], [4.583, 9.097, 10.199], [4.347, 6.75, 9.483], [0.128, 9.508, 2.003], [5.635, 0.287, 4.982], [6.433, 4.79, 5.813], [5.76, 5.004, 1.084], [4.193, 8.791, 6.515], [9.114, 5.386, 7.267], [1.86, 0.712, 3.206], [3.224, 0.935, 5.789], [7.319, 7.081, 1.042], [0.86, 5.23, 5.582], [0.85, 5.839, 8.749], [2.443, 3.081, 2.133], [8.633, 5.766, 4.845], [5.121, 4.454, 8.206], [6.466, 6.171, 3.476], [4.712, 3.073, 6.019], [2.532, 5.855, 3.63], [3.605, 1.01, 1.108], [8.642, 8.609, 6.404], [6.694, 1.693, 2.645], [7.534, 1.845, 7.818]], "Si": [[9.582, 9.712, 0.623], [5.604, 0.789, 3.442], [6.9, 5.787, 1.958], [0.309, 2.256, 9.768], [6.445, 0.771, 8.422], [4.912, 0.107, 0.747], [8.903, 4.157, 0.865], [7.042, 6.061, 5.004], [3.54, 7.862, 0.104], [5.028, 4.573, 6.595], [0.948, 9.629, 3.367], [9.035, 2.232, 7.198], [8.247, 7.023, 9.964], [4.634, 7.399, 5.734], [2.915, 1.599, 2.418], [3.097, 7.317, 3.175], [9.559, 4.854, 5.822], [9.825, 4.881, 8.628], [1.923, 3.574, 0.672], [9.986, 9.543, 6.322], [2.415, 5.144, 5.081], [7.317, 1.431, 1.092], [7.328, 8.169, 7.247], [4.54, 0.074, 6.275], [3.583, 2.375, 5.166]], "Ti": [[4.639, 5.074, 9.886], [0.767, 7.753, 8.843]]}}, "run_times": ["a learned potential's quench at 7 K/ps in LAMMPS, 4 melts to a run, 4 runs (397 to 405 atoms): 3,487 to 3,908 s each on 4 vCPUs (AMD EPYC).", "a learned potential's quench of 6 small cells in LAMMPS (82 atoms): 182 s on 4 vCPUs (Intel Xeon).", "r²SCAN relaxation, 6 runs (77 to 82 atoms): 18 to 75 s each on 16 vCPUs (AMD EPYC, Intel Xeon).", "r²SCAN single point, 6 runs (77 to 82 atoms): 5 to 18 s each on 16 vCPUs (AMD EPYC, Intel Xeon).", "HSE06 single point, 6 runs (77 to 82 atoms): 13 to 32 s each on 16 vCPUs (AMD EPYC, Intel Xeon)."]}